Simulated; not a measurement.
{"reaction": "RuCl2(CO)2 + Si2H6 → Ru(SiH3)2Cl2(CO)2", "what": "Oxidative addition in the gas: the metal inserts into the Si–SiH3 bond of Si2H6.", "about": "One reaction of two uncharged molecules in the gas. The first is a precursor for atomic layer or chemical vapour deposition, a fragment of one or the product of its earlier exchanges, and the other a co-reactant, etchant, by-product or radical that it may meet. Such reactions run where doses overlap, and are only analogues of those on a surface. The reaction was listed by rule, so the same pair may react faster in another way, and its molecules may never have been made. Each is taken as a monomer, though some, such as BH3 and many of Al's, dimerise. Formulas show which atoms are joined, and no multiple bonds.", "method": {"program": "PySCF 2.15.1, in Gaussian basis sets with density fitting. Elements beyond Kr have scalar-relativistic core potentials, and lighter ones no relativity.", "search": "The learned potential OrbMol-v2 searched each molecule's shapes, conformers and spins. It sought the path from random guesses with the bonds half made, and by drawing the free molecules together, and followed each saddle down on both sides. Isomers of one complex are taken to interconvert freely.", "structures": "The lowest few forms of each molecule and the lowest path's saddles were relaxed in ωB97X-D3(BJ), in def2-TZVP with def2-SVP on C and H. So were that path's intermediates, and the reactants' complex and the deepest one where the potential binds them by over 34 kJ/mol, in one whole spin. That functional also gave the harmonic vibrations (by finite differences), the dipoles, the Mayer bond orders and the Hirshfeld charges, whose free atoms are spherical, spin-restricted Hartree–Fock ones.", "energies": "Single points on those structures in def2-TZVPD, with no counterpoise correction. ωB97M-V is the main method, and each molecule has the spin that is lowest in it. Open shells are unrestricted, and so is a singlet saddle, pair's complex or molecule with a partly filled d shell, where ωB97X-D3(BJ) finds that lower. Those states were tested for stability only in that functional, from which the others start. The d⁰ molecules of Cr, Ru and Os were tested too, unless a doubt says otherwise, but are taken as open shells only where all four functionals prefer that by 8 kJ/mol or more, since exact exchange favours it. Other singlet molecules are restricted and untested. r²SCAN has no exact exchange, and usually puts barriers too low. Spin–orbit coupling is left out, but for the levels of free O, OH and halogen atoms, which are from separate first-order PBE0 runs in our DFT code.", "thermal_terms": "Ideal gases at 1 bar, of rigid rotors with unscaled harmonic vibrations, each in one conformer. The entropy of modes under about 100 cm⁻¹ is damped by Grimme's formula. All the methods share these terms."}, "known_errors": ["Against measurements on small molecules, ωB97M-V missed three of our five marks. Its reaction enthalpies are off by 7 kJ/mol on average (8%) in 27 cases with no transition metal, which passed, and by 20 (24%) in 14 with one, which missed. Its 16 rates of abstraction are off threefold on average, which passed. Its 12 other rates are off twentyfold, and their changes between like cases by 106%, which missed. The worst are its only two of transition metals: Ti(NMe2)4 with NH3 is ten million times too slow, for no known reason, and Fe(CO)4 with H2, which changes spin, 20,000 times too fast. Its 20 activation energies are off by 7 kJ/mol (42%), which missed. In that order CCSD(T), which lacks that Ti case, is off by 6%, 16%, elevenfold, eightfold and 21%. Four more cases have no calculated rate. Nearly all the rates are of silanes and germanes, and none is of Mo, W, Ru, Rh or Ir, nor of an exchange between centres, a silylation, an addition to an oxo or a transfer of O.", "In 47 random cases with a rate, most of them small, a separate search from other random starts gave one over ten times higher in 1 (2%), by 300,000 times, and over ten times lower in 2.", "DFT refines only the potential's lowest saddle for a stage, unless that fails. "], "molecules": {"RuCl2(CO)2": {"spin": "singlet", "charges_e": ["Ru +0.47"], "dipole_D": 1.13, "symmetry_number": 2}, "Si2H6": {"spin": "singlet", "reacting_bonds": ["Si–Si 2.33 Å, order 0.95"], "charges_e": ["Si +0.20"], "dipole_D": 0.0, "symmetry_number": 6}, "Ru(SiH3)2Cl2(CO)2": {"search": "This form is from a further search, which tried other starts in this spin. It's 123 kJ/mol under the first search's in ωB97M-V, from which the path was sought.", "spin": "singlet", "other_spins_over_it_kJ_mol": {"triplet": {"ωB97M-V": 123.2, "PW6B95-D3(BJ)": 126.7, "PBE0-D3(BJ)": 130.5, "r²SCAN-D4": 139.6}}, "reacting_bonds": ["Ru–Si 2.42 Å, order 0.80"], "charges_e": ["Ru +0.28"], "dipole_D": 4.39, "symmetry_number": 2}}, "the_parted_bond_in_the_product": "Si–Si 4.57 Å, order 0.02", "reaction_enthalpy_at_298_K_kJ_mol": {"ωB97M-V": -100.4, "PW6B95-D3(BJ)": -96.7, "PBE0-D3(BJ)": -98.9, "r²SCAN-D4": -105.3, "range": "8.6 kJ/mol, 9% of their mean size", "signs": "agree"}, "of_which_zero_point_kJ_mol": 10.9, "reaction_entropy_at_298_K_J_mol_K": -174.3, "ωB97M-V_reaction_free_energy_at_1_bar_kJ_mol": {"100 °C": -34.9, "200 °C": -17.1, "300 °C": 0.5, "400 °C": 18.0}, "paths": [{"whole_spin": "singlet", "tries": 240, "path": "None was found, which doesn't show that the reaction is slow.", "lowest_complexes_found": [{"what": "the reactants' complex", "enthalpy_over_the_free_reactants_at_298_K_kJ_mol": {"ωB97M-V": -92.5, "PW6B95-D3(BJ)": -81.3, "PBE0-D3(BJ)": -76.6, "r²SCAN-D4": -61.3, "range": "31.2 kJ/mol, 40% of their mean size", "signs": "agree"}, "entropy_at_298_K_J_mol_K": -172.7, "parting": ["Si–Si 2.33 Å, order 0.92"], "forming": ["Ru–Si 4.12 Å, order 0.00", "Ru–Si 2.43 Å, order 0.43"], "other_bonds_between_the_two": ["Ru–H 1.87 Å, order 0.23", "Ru–H 1.87 Å, order 0.23"], "charge_on_the_first_reactants_atoms_e": -0.19}]}], "doubts": ["Some of these results are doubtful; see the notes after them."], "notes_on_the_results": {"doubts": ["In ωB97X-D3(BJ) Ru(SiH3)2Cl2(CO)2 has a singlet form at least 116 kJ/mol lower, in which a new Cl–Si bond has formed and a ligand has left the Ru, so it may not last.", "The product's new ligands are 142° apart. No lower minimum was found with them side by side."]}, "run_times": ["search over shapes, conformers and spins, with the learned potential OrbMol-v2, 3 runs (7 to 15 atoms): 16 to 61 s each on 4 vCPUs (Intel Xeon).", "ωB97X-D3(BJ) relaxations and vibrations, and single points in four functionals, in PySCF, 3 runs (7 to 15 atoms): 1,635 to 5,627 s each on 16 vCPUs (AMD EPYC, Intel Xeon).", "ωB97X-D3(BJ) relaxations and vibrations, and single points in four functionals, in PySCF (8 atoms): 60 s on 4 vCPUs (AMD EPYC).", "search for a reaction's path, with the learned potential OrbMol-v2, 4 runs (15 atoms): 463 to 716 s each on 16 vCPUs (AMD EPYC, Intel Xeon).", "ωB97X-D3(BJ) relaxation of a complex, its vibrations, and single points in four functionals, in PySCF (15 atoms): 1,401 s on 16 vCPUs (AMD EPYC).", "ωB97X-D3(BJ) saddle search and vibrations, and single points in four functionals, in PySCF (15 atoms): 2,132 s on 16 vCPUs (AMD EPYC)."]}